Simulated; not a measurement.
{"formula": "Y3Pd5Al", "space_group": "Imma", "property": "Bader charges", "method": {"name": "r²SCAN, with Bader's analysis of the density", "program": "our DFT code", "known_error": "In our tests on over 100 crystals, our DFT code's and VASP's mean charges of an element differed by 0.01 e in the median, and by about 0.3 e at most, in perchlorates, where our DFT code's match a calculation with all the electrons."}, "notes": ["Sites are numbered by element in the order of the structure's list, and are given only where an element's atoms differ by 0.05 e or more.", "A Bader charge is not an oxidation state: in a salt it's usually smaller, and in an alloy it also counts how the atoms share the space.", "Our own script averages the atoms' charges, and gives any maximum of the density on a bond between two like atoms of a non-metal or metalloid to those atoms.", "Electrons between the atoms, as in an electride, count as an atom's unless the density has a maximum there."], "structure": {"cell": {"a": 7.115, "b": 12.932, "c": 7.554}, "sites": [["Y", "4e", 0, 0.25, 0.623], ["Y", "8h", 0, 0.0511, 0.2741], ["Pd", "4c", 0.25, 0.25, 0.25], ["Pd", "16j", 0.2095, 0.1025, 0.9353], ["Al", "4e", 0, 0.25, 0.0225]], "relaxed_in": "r²SCAN", "starting_structure": "a guess, made by putting other elements into another crystal's structure, and relaxing or resizing it with learned potentials"}, "values": {"mean_charges_e": {"Y": 1.74, "Pd": -1.37, "Al": 1.62}, "charges_of_unlike_sites_e": {"Pd1": -1.49, "Pd2": -1.34}, "mean_basin_volumes_Å3": {"Y": 15.2, "Pd": 24.1, "Al": 7.6}}, "ground_state": {"method": "r²SCAN", "program": "our DFT code", "energy_above_hull_meV_per_atom": 2, "magnetic_order": "none"}, "run_times": {"this_property": ["Our DFT code, r²SCAN single point with Bader charges (18 atoms, 245 k-points): 25 s on 16 vCPUs (Intel Xeon)."]}}